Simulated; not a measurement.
{"series": "Adsorption of aromatic rings on bare CoSi₂(111), ending in a Si–Co–Si trilayer", "what_changes": "the ring", "about": "These values are gathered from the members' own records, and the series may have further members that aren't given here. A pair of members is compared in the methods that have both. The methods disagree on it if two put it in opposite orders, each by more than any stated margin, and it's otherwise too close to tell if one is within that margin. Signs are counted likewise. A percentage is null where the mean size is within the margin. Agreement between methods doesn't show that they're right.", "quantities": [{"quantity": "adsorption energy, in eV", "methods_and_checks": ["Plane-wave PAW DFT, with one adsorbate in a periodic slab's cell. A learned potential proposed the poses, r²SCAN+rVV10 relaxed the best, and the other functionals took its lowest structure, which they relaxed again on metals and left as it was elsewhere, so another form may be lower in them. Each value is for the lowest structure found in which the adsorbate stays whole, counted from the clean slab and the free adsorbate, and is negative for binding. A member that reacted in every start, or in effect in its lowest structure, is missing. Reactions weren't searched for and no barrier was calculated, so a member with no remark on a lower product may be only metastable too. Members can also differ in their cell, as each one's coverage shows, and unlike surfaces in their slab's thickness and in how fully they're ended."], "members": [{"member": "C6H6", "note": "0.9 per nm²; C bonded to the surface's Co at 2.14 Å; its class is unchecked against measurements", "r²SCAN+rVV10": -1.05, "rev-vdW-DF2": -0.37, "vdW-DF2": 2.35}, {"member": "pyridine", "note": "0.9 per nm²; N bonded to the surface's Si at 1.92 Å; its class is unchecked against measurements", "r²SCAN+rVV10": -1.43, "rev-vdW-DF2": -1.23, "vdW-DF2": -0.77}, {"member": "pyrrole", "note": "0.9 per nm²; C bonded to the surface's Si at 2.14 Å; its class is unchecked against measurements", "r²SCAN+rVV10": -0.93, "rev-vdW-DF2": -0.76, "vdW-DF2": -0.45}, {"member": "thiophene", "note": "0.9 per nm²; S bonded to the surface's Co at 2.23 Å; its class is unchecked against measurements", "r²SCAN+rVV10": -1.46, "rev-vdW-DF2": -1.19, "vdW-DF2": -0.15}, {"member": "benzotriazole", "note": "0.9 per nm²; N bonded to the surface's Co at 1.87 Å; its class is unchecked against measurements", "r²SCAN+rVV10": -1.53, "rev-vdW-DF2": -1.24, "vdW-DF2": -0.51}], "agreement": {"margin": 0.05, "all methods": {"on_each_member's_sign": {"agree": 4, "disagree": 1}, "on_each_pair's_order": {"agree": 5, "disagree": 3, "too_close_to_tell": 2}}, "rev-vdW-DF2 against r²SCAN+rVV10": {"on_each_member's_sign": {"agree": 5, "disagree": 0}, "on_each_pair's_order": {"agree": 6, "disagree": 1, "too_close_to_tell": 3}, "mean_difference": 0.322, "mean_absolute_difference_as_percent_of_the_mean_size": 25.2, "mean_absolute_difference_in_changes_between_members_as_percent_of_their_mean_size": 68.9}, "vdW-DF2 against r²SCAN+rVV10": {"on_each_member's_sign": {"agree": 4, "disagree": 1}, "on_each_pair's_order": {"agree": 6, "disagree": 3, "too_close_to_tell": 1}, "mean_difference": 1.37, "mean_absolute_difference_as_percent_of_the_mean_size": 107.3, "mean_absolute_difference_in_changes_between_members_as_percent_of_their_mean_size": 403.1}}}]}